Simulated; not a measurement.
{"material": "I4₁/amd HfSiO₄(110) on P4₁2₁2 TeO₂(101)", "family": "junctions of semiconductors and insulators", "design": {"substrate": "TeO2", "film": "HfSiO4", "fit": 1}, "method": "One abrupt interface between two stoichiometric slabs in vacuum, at 0 K, with the film strained to the substrate. Indices are on the axes of each space group's standard setting. Each crystal was relaxed beforehand in r²SCAN+rVV10 in VASP. The learned potential PET-MAD ranked its faces and endings, and with D3 chose the arrangement, and but for magnetic metals and some other magnets set the film's thinning and inner displacements and each slab's far face, which DFT holds as they are. r²SCAN+rVV10 in our DFT code (PAW, 480 eV, dipole correction) relaxed up to 6 Å on each side of the interface, and the same atoms of each slab alone, for up to three pairs of endings. The values are those of the pair with the highest work of separation less the cost of its two cuts, which is the potential's less what the bare slabs gain in DFT. Band edges are those of the unstrained bulk crystals in HSE06, plus any spin–orbit shift from r²SCAN in VASP, lined up by the atoms' potentials in each slab's middle, and followed to the interface along any field there.", "check_against_measurements": {"summary": "The valence offsets were compared with published measurements on 103 pairs, whatever face was measured, and the conduction offsets on 40, many of them derived from measured gaps. They were 0.91 and 0.93 eV off (root mean square). Half of the valence offsets were within 0.38 eV, but 19 missed by over 1 eV, and the worst by 3.9 eV. Sorted afterwards, those with a face that is said to be made neutral by a partly filled plane, or with a warning of a field, did no better than predicting no change, and those with a gap of over 6 eV were about 1.2 eV off. The work and the dipole are unchecked. About a fifth of the library was added after this comparison: most of its magnets, ordered alloys and semimetals, every crystal of over 24 atoms, and those with Pr, Nd or a noble gas.", "properties": {"valence offset": {"bar": "missed, with a mean error in a change of 0.92 eV, against a bar of 0.35 and 1.76 for predicting no change", "least_change_taken_as_resolved": "0.95 eV"}, "conduction offset": {"bar": "missed, with a mean error in a change of 0.70 eV, against a bar of 0.35 and 1.42 for predicting no change", "least_change_taken_as_resolved": "0.95 eV"}}}, "warnings": ["Nothing tests how far the two crystals would react in time, or whether this interface could be grown. Other faces, endings or oxygen contents can give very different values."], "caution": "Some of these results are doubtful; see the notes after them.", "substrate": {"formula": "TeO2", "space_group": "P4_12_12", "lattice_lengths_A": [4.776, 4.776, 7.6], "face": "(101)", "cells_in_the_ending": 1, "outer_planes_before_relaxing": "TeO₂, TeO at 0.9 Å, O at 1.2 Å, TeO at 1.7 Å", "on_the_relaxed_bare_face": "each element's outermost atom lies at a depth of 0.0 Å for O and 0.1 Å for Te", "hse06_gap_eV": 4.13, "r2scan_rvv10_gap_without_spin_orbit_coupling_eV": 3.46, "spin_orbit_coupling_included": true, "bare_ionisation_energy_eV": 7.07, "bare_electron_affinity_eV": 2.94}, "film": {"formula": "HfSiO4", "space_group": "I4_1/amd", "lattice_lengths_A": [6.557, 6.557, 5.963], "face": "(110)", "cells_in_the_ending": 1, "outer_planes_before_relaxing": "O₂, HfSi at 0.9 Å, O₂ at 1.7 Å, O₂ at 2.3 Å", "on_the_relaxed_bare_face": "each element's outermost atom lies at a depth of 0.0 Å for O, 0.8 Å for Si and 1.0 Å for Hf", "note": "The lattice lengths are the unstrained crystal's, and the bare levels the strained film's.", "hse06_gap_eV": 7.29, "r2scan_rvv10_gap_without_spin_orbit_coupling_eV": 6.06, "spin_orbit_coupling_included": true, "bare_ionisation_energy_eV": 9.46, "bare_electron_affinity_eV": 2.17}, "fit": "3 cells of HfSiO₄(110) on 2 of TeO₂(101), with [1-10] along [010], in 85.7 Å² and 264 atoms; the film is strained by +3.0% and +0.4% in the plane and −2.1% along its normal", "values": {"valence_offset_eV": -1.66, "conduction_offset_eV": 1.5, "work_of_separation_J_per_m2": 0.58, "shortest_distance_across_A": 2.05, "interface_dipole_eV": 0.73, "alignment": "straddling (type I), with the lower conduction edge in TeO₂ and the higher valence edge in TeO₂"}, "standard_errors": {}, "definitions": {"valence_offset_eV": "The film's valence edge less the substrate's.", "conduction_offset_eV": "The film's conduction edge less the substrate's.", "work_of_separation_J_per_m2": "The energy to part the interface into two relaxed slabs, with the film still strained.", "shortest_distance_across_A": "The shortest distance between an atom of the substrate and one of the film.", "interface_dipole_eV": "How far joining raises the film's levels against the substrate's, from where a common vacuum level puts them."}, "search": ["the learned potential PET-MAD, with D3's dispersion, relaxed 32 placings, and has a work of separation of 0.63 J/m² for this one", "TeO₂ ends, before relaxing and in one cell of its face, in TeO₂, TeO at 0.9 Å, O at 1.2 Å, TeO at 1.7 Å", "HfSiO₄ ends, before relaxing and in one cell of its face, in O₂, HfSi at 0.9 Å, O₂ at 1.7 Å, O₂ at 2.3 Å"], "other_endings": [], "bonding": "shortest distance across 2.05 Å (Hf–O, the film's atom first); contacts within 1.17 times their covalent radii and 0.7 Å of both atoms' shortest: Hf–O 2.3 per nm² at 2.05–2.17 Å, O–Te 1.2 per nm² at 2.38 Å, Hf–Te 1.2 per nm² at 3.66 Å", "structure": {"cell_A": [[-9.552, 0.0, 0.0], [-4.776, -8.976, 0.0], [0.0, 0.0, 51.84]], "symbols": "Te O O O Te O O Te O O O Te Te O O O Te O O Te O O O Te Te O O O Te O O Te O O O Te Te O O O Te O O Te O O O Te Te O O O Te O O Te O O O Te Te O O O Te O O Te O O O Te Te O O O Te O O Te O O O Te Te O O O Te O O Te O O O Te Te O O O Te O O Te O O O Te Te O O O Te O O Te O O O Te O O Hf Si O O O O Hf Si O O O O Hf Si O O O O Hf Si O O O O Hf Si O O O O Hf Si O O O O Hf Si O O O O Hf Si O O O O Hf Si O O O O Hf Si O O O O Hf Si O O O O Hf Si O O O O Hf Si O O O O Hf Si O O O O Hf Si O O O O Hf Si O O O O Hf Si O O O O Hf Si O O O O Hf Si O O O O Hf Si O O O O Hf Si O O O O Hf Si O O O O Hf Si O O O O Hf Si O O", "substrate_atoms": 120, "positions_from_the_learned_potential_A": [[-4.82, -1.51, 6.92], [-8.83, -3.56, 7.06], [-5.68, -8.74, 6.82], [-5.52, -6.0, 7.32], [-6.88, -7.28, 7.65], [-6.18, -2.27, 8.0], [-8.52, -0.83, 8.41], [-9.38, -4.58, 8.54], [-7.99, -5.85, 8.8], [-7.93, -3.4, 9.69], [-6.44, -7.93, 9.39], [-7.28, -1.66, 9.68], [-4.87, -7.58, 10.83], [-8.89, -1.23, 10.99], [-5.42, -5.79, 11.04], [-5.92, -3.18, 11.55], [-7.05, -4.69, 11.85], [-6.01, -8.47, 12.06], [-8.4, -7.12, 12.47], [-9.44, -1.92, 12.68], [-8.32, -3.41, 12.97], [-7.82, -0.84, 13.49], [-6.51, -5.28, 13.55], [-7.27, -8.02, 13.69], [-4.88, -5.02, 14.88], [-8.9, -7.76, 15.02], [-5.43, -3.23, 15.09], [-5.93, -0.66, 15.61], [-7.05, -2.14, 15.9], [-6.01, -5.93, 16.1], [-8.4, -4.58, 16.52], [-9.44, -8.36, 16.72], [-8.32, -0.87, 17.01], [-7.82, -7.27, 17.53], [-6.51, -2.74, 17.6], [-7.27, -5.48, 17.73], [-4.88, -2.48, 18.93], [-8.9, -5.22, 19.06], [-5.43, -0.69, 19.13], [-5.93, -7.09, 19.65], [-7.05, -8.58, 19.94], [-6.01, -3.39, 20.14], [-8.4, -2.03, 20.56], [-9.4, -5.79, 20.8], [-8.36, -7.35, 21.08], [-7.66, -4.85, 21.47], [-6.53, -0.34, 21.61], [-7.33, -3.0, 21.78], [-4.87, -8.76, 23.06], [-9.16, -3.16, 22.86], [-5.61, -7.05, 23.17], [-4.75, -4.7, 24.25], [-6.43, -5.49, 24.73], [-5.81, -0.73, 24.25], [-8.44, -8.15, 24.28], [-9.12, -3.2, 24.76], [-7.23, -3.71, 25.04], [-8.24, -1.43, 24.4], [-5.94, -5.76, 26.53], [-7.2, -0.16, 25.46], [-9.59, -1.51, 6.92], [-4.05, -3.56, 7.06], [-10.46, -8.74, 6.82], [-10.3, -6.0, 7.32], [-11.65, -7.28, 7.65], [-1.4, -2.27, 8.0], [-3.74, -0.83, 8.41], [-4.61, -4.58, 8.54], [-3.21, -5.85, 8.8], [-3.16, -3.4, 9.69], [-11.22, -7.93, 9.39], [-2.5, -1.66, 9.68], [-9.64, -7.58, 10.83], [-4.12, -1.23, 10.99], [-10.2, -5.79, 11.04], [-10.7, -3.18, 11.55], [-11.83, -4.69, 11.85], [-10.78, -8.47, 12.06], [-13.17, -7.12, 12.47], [-4.67, -1.92, 12.68], [-3.54, -3.41, 12.97], [-3.04, -0.84, 13.49], [-11.28, -5.28, 13.55], [-12.05, -8.02, 13.69], [-9.66, -5.02, 14.88], [-13.67, -7.76, 15.02], [-10.21, -3.23, 15.09], [-1.16, -0.66, 15.61], [-2.28, -2.14, 15.9], [-10.78, -5.93, 16.1], [-3.62, -4.58, 16.52], [-4.67, -8.36, 16.72], [-3.54, -0.87, 17.01], [-12.6, -7.27, 17.53], [-1.73, -2.74, 17.6], [-12.05, -5.48, 17.73], [-9.66, -2.48, 18.93], [-4.12, -5.22, 19.06], [-0.66, -0.69, 19.13], [-10.71, -7.09, 19.65], [-11.83, -8.58, 19.94], [-10.78, -3.39, 20.14], [-3.62, -2.03, 20.56], [-4.64, -5.8, 20.82], [-13.09, -7.32, 21.1], [-3.05, -4.69, 21.66], [-1.76, -0.25, 21.64], [-2.46, -2.89, 21.79], [-9.53, -8.89, 22.83], [-3.98, -2.34, 23.17], [-10.47, -7.19, 22.88], [-9.4, -5.27, 24.48], [-11.13, -6.04, 24.33], [-1.26, -0.61, 24.43], [-13.06, -7.92, 24.45], [-3.91, -3.05, 24.97], [-2.18, -3.66, 24.76], [-3.11, -0.85, 26.57], [-10.94, -7.29, 25.75], [-7.1, -8.39, 25.64], [-6.36, -0.14, 45.02], [-2.76, -0.49, 45.02], [-6.95, -1.81, 43.97], [-11.73, -7.79, 44.24], [-12.72, -8.77, 43.29], [-1.19, -0.83, 43.29], [-8.45, -2.23, 42.63], [-5.46, -7.37, 42.63], [-9.34, -0.31, 41.82], [-4.56, -0.31, 41.79], [-10.2, -2.23, 40.94], [-13.26, -7.37, 40.94], [-6.1, -8.88, 40.39], [-7.81, -0.73, 40.39], [-11.73, -7.79, 39.53], [-6.95, -1.81, 39.53], [-7.84, -8.86, 38.68], [-6.06, -0.74, 38.68], [-13.23, -8.22, 38.11], [-10.23, -1.38, 38.11], [-4.57, -0.31, 37.26], [-9.34, -0.31, 37.26], [-5.43, -8.22, 36.41], [-8.47, -1.38, 36.4], [-10.86, -8.86, 35.85], [-3.05, -0.74, 35.85], [-6.95, -1.81, 34.99], [-11.73, -7.79, 34.99], [-12.62, -8.86, 34.14], [-1.29, -0.74, 34.15], [-8.45, -2.24, 33.57], [-5.45, -7.36, 33.57], [-9.34, -0.31, 32.72], [-4.56, -0.31, 32.72], [-10.21, -2.23, 31.87], [-13.26, -7.37, 31.84], [-6.09, -8.86, 31.31], [-7.81, -0.72, 31.27], [-11.73, -7.79, 30.38], [-6.9, -1.78, 30.45], [-7.82, -8.87, 29.62], [-6.02, -0.7, 29.61], [-13.13, -8.31, 28.89], [-10.27, -1.37, 29.08], [-9.35, -3.34, 28.4], [-9.35, -0.4, 28.12], [-5.29, -8.21, 27.24], [-8.76, -1.69, 27.27], [-6.36, -6.12, 45.02], [-12.31, -6.47, 45.02], [-6.95, -7.79, 43.97], [-6.95, -4.8, 44.24], [-7.95, -5.78, 43.29], [-10.74, -6.81, 43.29], [-8.45, -8.21, 42.63], [-10.24, -4.38, 42.63], [-9.34, -6.3, 41.82], [-4.56, -6.3, 41.79], [-10.2, -8.21, 40.94], [-8.48, -4.38, 40.94], [-10.87, -5.88, 40.39], [-7.81, -6.71, 40.39], [-6.95, -4.8, 39.53], [-6.95, -7.79, 39.53], [-12.62, -5.87, 38.68], [-6.06, -6.73, 38.68], [-8.45, -5.23, 38.11], [-10.23, -7.36, 38.11], [-4.57, -6.3, 37.26], [-9.34, -6.3, 37.26], [-10.21, -5.23, 36.41], [-8.47, -7.37, 36.4], [-6.09, -5.87, 35.85], [-12.6, -6.72, 35.85], [-6.95, -7.79, 34.99], [-6.95, -4.8, 34.99], [-7.84, -5.87, 34.14], [-10.84, -6.73, 34.15], [-8.45, -8.22, 33.57], [-10.23, -4.37, 33.57], [-9.34, -6.3, 32.72], [-4.56, -6.3, 32.72], [-10.19, -8.2, 31.85], [-8.49, -4.38, 31.86], [-10.89, -5.9, 31.25], [-7.79, -6.7, 31.3], [-6.94, -4.79, 30.47], [-6.93, -7.78, 30.46], [-12.66, -5.88, 29.52], [-6.07, -6.72, 29.57], [-8.41, -5.26, 29.04], [-10.29, -7.32, 28.86], [-4.44, -0.33, 28.2], [-9.32, -6.25, 28.04], [-9.93, -4.94, 27.25], [-8.51, -7.44, 27.28], [-11.14, -3.13, 45.02], [-7.54, -3.48, 45.02], [-11.73, -4.8, 43.97], [-2.18, -1.81, 44.24], [-3.17, -2.79, 43.29], [-5.97, -3.82, 43.29], [-3.67, -5.22, 42.63], [-5.46, -1.39, 42.63], [-4.57, -3.3, 41.82], [-9.34, -3.31, 41.79], [-5.42, -5.22, 40.94], [-3.7, -1.39, 40.94], [-6.1, -2.89, 40.39], [-3.03, -3.72, 40.39], [-2.18, -1.81, 39.53], [-11.73, -4.8, 39.53], [-7.84, -2.87, 38.68], [-10.84, -3.74, 38.68], [-3.68, -2.24, 38.11], [-5.45, -4.37, 38.11], [-9.34, -3.3, 37.26], [-4.56, -3.3, 37.26], [-5.43, -2.23, 36.41], [-3.7, -4.37, 36.4], [-10.86, -2.88, 35.85], [-7.82, -3.73, 35.85], [-11.73, -4.8, 34.99], [-2.18, -1.81, 34.99], [-3.07, -2.87, 34.14], [-6.06, -3.74, 34.15], [-3.68, -5.23, 33.57], [-5.45, -1.38, 33.57], [-4.57, -3.3, 32.72], [-9.34, -3.3, 32.72], [-5.43, -5.22, 31.87], [-3.7, -1.4, 31.88], [-6.07, -2.87, 31.3], [-3.08, -3.75, 31.29], [-2.2, -1.82, 30.49], [-11.8, -4.84, 30.42], [-7.79, -2.88, 29.62], [-10.9, -3.73, 29.62], [-3.64, -2.25, 29.04], [-5.5, -4.34, 28.99], [-4.71, -6.22, 28.11], [-4.6, -3.25, 28.13], [-5.37, -2.04, 27.37], [-3.82, -4.38, 27.24]], "relaxed_positions_A": [[-4.82, -1.51, 6.92], [-8.83, -3.56, 7.06], [-5.68, -8.74, 6.82], [-5.52, -6.0, 7.32], [-6.88, -7.28, 7.65], [-6.18, -2.27, 8.0], [-8.52, -0.83, 8.41], [-9.38, -4.58, 8.54], [-7.99, -5.85, 8.8], [-7.93, -3.4, 9.69], [-6.44, -7.93, 9.39], [-7.28, -1.66, 9.68], [-4.87, -7.58, 10.83], [-8.89, -1.23, 10.99], [-5.42, -5.79, 11.04], [-5.92, -3.18, 11.55], [-7.05, -4.69, 11.85], [-6.01, -8.47, 12.06], [-8.4, -7.12, 12.47], [-9.44, -1.92, 12.68], [-8.32, -3.41, 12.97], [-7.82, -0.84, 13.49], [-6.51, -5.28, 13.55], [-7.27, -8.02, 13.69], [-4.88, -5.02, 14.88], [-8.9, -7.76, 15.02], [-5.43, -3.23, 15.09], [-5.93, -0.66, 15.61], [-7.05, -2.14, 15.9], [-6.01, -5.93, 16.1], [-8.4, -4.58, 16.52], [-9.44, -8.36, 16.72], [-8.32, -0.87, 17.01], [-7.82, -7.27, 17.53], [-6.51, -2.74, 17.6], [-7.27, -5.48, 17.73], [-4.88, -2.48, 18.93], [-8.9, -5.22, 19.06], [-5.43, -0.69, 19.13], [-5.93, -7.09, 19.65], [-7.05, -8.58, 19.94], [-6.01, -3.39, 20.14], [-8.4, -2.03, 20.56], [-9.4, -5.8, 20.79], [-8.37, -7.36, 21.07], [-7.67, -4.85, 21.46], [-6.52, -0.33, 21.61], [-7.33, -3.02, 21.75], [-4.9, -8.75, 23.04], [-9.18, -3.21, 22.86], [-5.63, -7.06, 23.19], [-4.87, -4.67, 24.22], [-6.49, -5.5, 24.77], [-5.82, -0.75, 24.23], [-8.45, -8.22, 24.31], [-9.17, -3.23, 24.74], [-7.32, -3.77, 25.16], [-8.23, -1.5, 24.4], [-5.95, -5.75, 26.55], [-7.21, -0.22, 25.44], [-9.59, -1.51, 6.92], [-4.05, -3.56, 7.06], [-10.46, -8.74, 6.82], [-10.3, -6.0, 7.32], [-11.65, -7.28, 7.65], [-1.4, -2.27, 8.0], [-3.74, -0.83, 8.41], [-4.61, -4.58, 8.54], [-3.21, -5.85, 8.8], [-3.16, -3.4, 9.69], [-11.22, -7.93, 9.39], [-2.5, -1.66, 9.68], [-9.64, -7.58, 10.83], [-4.12, -1.23, 10.99], [-10.2, -5.79, 11.04], [-10.7, -3.18, 11.55], [-11.83, -4.69, 11.85], [-10.78, -8.47, 12.06], [-13.17, -7.12, 12.47], [-4.67, -1.92, 12.68], [-3.54, -3.41, 12.97], [-3.04, -0.84, 13.49], [-11.28, -5.28, 13.55], [-12.05, -8.02, 13.69], [-9.66, -5.02, 14.88], [-13.67, -7.76, 15.02], [-10.21, -3.23, 15.09], [-1.16, -0.66, 15.61], [-2.28, -2.14, 15.9], [-10.78, -5.93, 16.1], [-3.62, -4.58, 16.52], [-4.67, -8.36, 16.72], [-3.54, -0.87, 17.01], [-12.6, -7.27, 17.53], [-1.73, -2.74, 17.6], [-12.05, -5.48, 17.73], [-9.66, -2.48, 18.93], [-4.12, -5.22, 19.06], [-0.66, -0.69, 19.13], [-10.71, -7.09, 19.65], [-11.83, -8.58, 19.94], [-10.78, -3.39, 20.14], [-3.62, -2.03, 20.56], [-4.65, -5.8, 20.8], [-13.11, -7.32, 21.11], [-3.05, -4.68, 21.66], [-1.76, -0.23, 21.65], [-2.44, -2.9, 21.76], [-9.54, -8.92, 22.81], [-4.02, -2.35, 23.15], [-10.47, -7.22, 22.9], [-9.44, -5.3, 24.5], [-11.15, -6.09, 24.33], [-1.25, -0.62, 24.43], [-13.1, -7.97, 24.48], [-3.96, -3.05, 24.92], [-2.25, -3.69, 24.73], [-3.06, -0.86, 26.6], [-10.96, -7.33, 25.75], [-7.1, -8.42, 25.62], [-6.36, -0.15, 45.02], [-2.75, -0.5, 45.03], [-6.94, -1.82, 43.97], [-11.72, -7.81, 44.24], [-12.71, -8.78, 43.3], [-1.18, -0.84, 43.29], [-8.44, -2.24, 42.64], [-5.45, -7.39, 42.64], [-9.33, -0.33, 41.83], [-4.56, -0.33, 41.79], [-10.19, -2.24, 40.95], [-13.25, -7.39, 40.95], [-6.09, -8.89, 40.39], [-7.8, -0.74, 40.39], [-11.72, -7.81, 39.54], [-6.95, -1.82, 39.53], [-7.83, -8.87, 38.69], [-6.06, -0.76, 38.69], [-13.22, -8.24, 38.11], [-10.22, -1.39, 38.12], [-4.56, -0.32, 37.26], [-9.33, -0.33, 37.27], [-5.42, -8.23, 36.41], [-8.47, -1.4, 36.41], [-10.85, -8.88, 35.85], [-3.04, -0.75, 35.85], [-6.94, -1.82, 35.0], [-11.72, -7.81, 35.0], [-12.61, -8.87, 34.15], [-1.28, -0.76, 34.15], [-8.44, -2.25, 33.58], [-5.44, -7.37, 33.58], [-9.33, -0.32, 32.73], [-4.56, -0.33, 32.73], [-10.2, -2.24, 31.88], [-13.25, -7.39, 31.86], [-6.07, -8.87, 31.32], [-7.8, -0.74, 31.3], [-11.72, -7.81, 30.39], [-6.9, -1.79, 30.47], [-7.81, -8.89, 29.63], [-6.01, -0.72, 29.64], [-13.11, -8.35, 28.93], [-10.27, -1.38, 29.08], [-9.34, -3.35, 28.4], [-9.34, -0.41, 28.13], [-5.26, -8.21, 27.25], [-8.74, -1.7, 27.29], [-6.36, -6.13, 45.02], [-12.31, -6.49, 45.03], [-6.94, -7.81, 43.97], [-6.94, -4.81, 44.24], [-7.94, -5.79, 43.3], [-10.73, -6.83, 43.29], [-8.44, -8.23, 42.64], [-10.23, -4.39, 42.64], [-9.33, -6.31, 41.83], [-4.56, -6.31, 41.79], [-10.19, -8.23, 40.95], [-8.47, -4.4, 40.95], [-10.87, -5.9, 40.39], [-7.8, -6.72, 40.39], [-6.94, -4.82, 39.54], [-6.95, -7.81, 39.53], [-12.61, -5.88, 38.69], [-6.06, -6.74, 38.69], [-8.44, -5.24, 38.11], [-10.22, -7.37, 38.12], [-4.56, -6.31, 37.26], [-9.33, -6.31, 37.27], [-10.2, -5.24, 36.41], [-8.47, -7.38, 36.41], [-6.08, -5.88, 35.85], [-12.59, -6.74, 35.85], [-6.94, -7.81, 35.0], [-6.95, -4.81, 35.0], [-7.83, -5.88, 34.15], [-10.83, -6.74, 34.15], [-8.44, -8.24, 33.58], [-10.22, -4.38, 33.58], [-9.33, -6.31, 32.73], [-4.56, -6.31, 32.73], [-10.18, -8.21, 31.87], [-8.48, -4.4, 31.87], [-10.87, -5.91, 31.27], [-7.79, -6.72, 31.31], [-6.93, -4.81, 30.48], [-6.92, -7.8, 30.46], [-12.65, -5.91, 29.54], [-6.06, -6.73, 29.58], [-8.39, -5.27, 29.04], [-10.27, -7.33, 28.88], [-4.43, -0.34, 28.2], [-9.31, -6.26, 28.04], [-9.94, -4.96, 27.27], [-8.5, -7.46, 27.28], [-11.13, -3.14, 45.02], [-7.53, -3.49, 45.03], [-11.72, -4.81, 43.97], [-2.17, -1.82, 44.24], [-3.16, -2.8, 43.3], [-5.96, -3.84, 43.29], [-3.66, -5.23, 42.64], [-5.45, -1.4, 42.64], [-4.56, -3.32, 41.83], [-9.33, -3.32, 41.79], [-5.42, -5.23, 40.95], [-3.7, -1.4, 40.95], [-6.09, -2.9, 40.39], [-3.03, -3.73, 40.39], [-2.17, -1.82, 39.54], [-11.72, -4.81, 39.53], [-7.83, -2.89, 38.69], [-10.83, -3.75, 38.69], [-3.67, -2.25, 38.11], [-5.44, -4.38, 38.12], [-9.33, -3.32, 37.26], [-4.56, -3.32, 37.27], [-5.42, -2.25, 36.41], [-3.69, -4.39, 36.41], [-10.85, -2.89, 35.85], [-7.81, -3.74, 35.85], [-11.72, -4.82, 35.0], [-2.17, -1.82, 35.0], [-3.06, -2.89, 34.15], [-6.06, -3.75, 34.15], [-3.67, -5.24, 33.58], [-5.44, -1.39, 33.58], [-4.56, -3.32, 32.73], [-9.33, -3.32, 32.73], [-5.43, -5.23, 31.89], [-3.69, -1.41, 31.9], [-6.06, -2.89, 31.32], [-3.07, -3.77, 31.31], [-2.19, -1.83, 30.49], [-11.79, -4.85, 30.43], [-7.79, -2.9, 29.64], [-10.89, -3.74, 29.64], [-3.63, -2.27, 29.05], [-5.5, -4.35, 29.02], [-4.71, -6.22, 28.11], [-4.58, -3.27, 28.14], [-5.36, -2.05, 27.39], [-3.81, -4.41, 27.29]], "largest_force_eV_per_A": 0.048}, "notes_on_the_results": {"warnings": ["The joined cell has rearranged, moving an atom of O in TeO₂ by 1.7 Å, and another search could end elsewhere.", "The crystals have begun to react or mix, and the values include that. These atoms have lost at least half of their shortest bonds to their own crystal, and are bonded to the other: 1 O of TeO₂ (from Te to Hf)."]}, "run_times": ["structure search with the learned potential PET-MAD and D3 (264 atoms): 999 s on 16 vCPUs (AMD EPYC).", "r²SCAN+rVV10 potentials and edges of a bulk crystal in our DFT code, 2 runs (12 atoms): 5 to 7 s each on 16 vCPUs (AMD EPYC).", "HSE06 band edges of a bulk crystal in our DFT code, 2 runs (12 atoms): 10 to 29 s each on 16 vCPUs (AMD EPYC, Intel Xeon).", "r²SCAN+rVV10 relaxation of a slab in our DFT code, 3 runs (120 to 264 atoms): 91 to 903 s each on 16 vCPUs (AMD EPYC).", "r²SCAN+rVV10 single point of a slab in our DFT code (264 atoms): 350 s on 60 vCPUs (AMD EPYC).", "r²SCAN+rVV10 single point of a slab in our DFT code, 2 runs (120 to 144 atoms): 116 to 231 s each on 16 vCPUs (AMD EPYC)."]}